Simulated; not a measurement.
{"material": "Fd-3m Co₃O₄(110) on F-43m AlAs(110)", "family": "junctions of semiconductors and insulators", "design": {"substrate": "AlAs", "film": "Co3O4", "fit": 1}, "method": "One abrupt interface between two stoichiometric slabs in vacuum, at 0 K, with the film strained to the substrate. Indices are on the axes of each space group's standard setting. Each crystal was relaxed beforehand in r²SCAN+rVV10 in VASP. The learned potential PET-MAD ranked its faces and endings, and with D3 chose the arrangement, and but for magnetic metals and some other magnets set the film's thinning and inner displacements and each slab's far face, which DFT holds as they are. r²SCAN+rVV10 in our DFT code (PAW, 480 eV, dipole correction) relaxed up to 6 Å on each side of the interface, and the same atoms of each slab alone, for up to three pairs of endings. The values are those of the pair with the highest work of separation less the cost of its two cuts, which is the potential's less what the bare slabs gain in DFT. Band edges are those of the unstrained bulk crystals in HSE06, plus any spin–orbit shift from r²SCAN in VASP, lined up by the atoms' potentials in each slab's middle, and followed to the interface along any field there.", "check_against_measurements": {"summary": "The valence offsets were compared with published measurements on 103 pairs, whatever face was measured, and the conduction offsets on 40, many of them derived from measured gaps. They were 0.91 and 0.93 eV off (root mean square). Half of the valence offsets were within 0.38 eV, but 19 missed by over 1 eV, and the worst by 3.9 eV. Sorted afterwards, those with a face that is said to be made neutral by a partly filled plane, or with a warning of a field, did no better than predicting no change, and those with a gap of over 6 eV were about 1.2 eV off. The work and the dipole are unchecked. About a fifth of the library was added after this comparison: most of its magnets, ordered alloys and semimetals, every crystal of over 24 atoms, and those with Pr, Nd or a noble gas.", "properties": {"valence offset": {"bar": "missed, with a mean error in a change of 0.92 eV, against a bar of 0.35 and 1.76 for predicting no change", "least_change_taken_as_resolved": "0.95 eV"}, "conduction offset": {"bar": "missed, with a mean error in a change of 0.70 eV, against a bar of 0.35 and 1.42 for predicting no change", "least_change_taken_as_resolved": "0.95 eV"}}}, "known_limit": "Our DFT code often warns that a k-mesh, which is shifted off Γ, lacks the crystal's symmetry. For 107 bulk crystals with that warning, the HSE06 gaps were within 0.1 eV of VASP's. Its effect on the slabs is untested.", "warnings": ["HSE06 can miss a magnet's gap by over 1 eV. It makes those of iron(III)'s and chromium(III)'s oxides too wide, and those of manganese(II)'s compounds too narrow.", "Nothing tests how far the two crystals would react in time, or whether this interface could be grown. Other faces, endings or oxygen contents can give very different values."], "caution": "Some of these results are doubtful; see the notes after them.", "substrate": {"formula": "AlAs", "space_group": "F-43m", "lattice_lengths_A": [5.667, 5.667, 5.667], "face": "(110)", "cells_in_the_ending": 1, "outer_planes_before_relaxing": "AlAs, AlAs at 2.0 Å", "on_the_relaxed_bare_face": "each element's outermost atom lies at a depth of 0.0 Å for As and 0.7 Å for Al", "hse06_gap_eV": 1.98, "r2scan_rvv10_gap_without_spin_orbit_coupling_eV": 1.76, "spin_orbit_coupling_included": true, "bare_ionisation_energy_eV": 5.74, "bare_electron_affinity_eV": 3.76}, "film": {"formula": "Co3O4", "space_group": "Fd-3m", "lattice_lengths_A": [8.024, 8.024, 8.024], "face": "(110)", "cells_in_the_ending": 1, "outer_planes_before_relaxing": "CoO₂, Co₄O₄ at 1.6 Å, Co₂O₄ at 3.0 Å (the cut goes through a plane of Co₂O₄, and leaves it partly filled, with CoO₂)", "on_the_relaxed_bare_face": "each element's outermost atom lies at a depth of 0.0 Å for O and 0.1 Å for Co", "space_group_note": "The group is that without the spins. The cell was relaxed in a magnetic order of lower symmetry.", "note": "The lattice lengths are the unstrained crystal's, and the bare levels the strained film's.", "hse06_gap_eV": 3.2, "r2scan_rvv10_gap_without_spin_orbit_coupling_eV": 1.04, "spin_orbit_coupling_included": false, "bare_ionisation_energy_eV": 6.71, "bare_electron_affinity_eV": 3.51}, "fit": "1 cell of Co₃O₄(110) on 2 of AlAs(110), with [1-10] along [001], in 45.4 Å² and 148 atoms; the film is strained by −0.1% and −0.1% in the plane and +0.1% along its normal", "values": {"valence_offset_eV": -1.43, "conduction_offset_eV": -0.21, "work_of_separation_J_per_m2": 1.85, "shortest_distance_across_A": 1.78, "interface_dipole_eV": -0.46, "alignment": "staggered (type II), with the lower conduction edge in Co₃O₄ and the higher valence edge in AlAs"}, "standard_errors": {}, "definitions": {"valence_offset_eV": "The film's valence edge less the substrate's.", "conduction_offset_eV": "The film's conduction edge less the substrate's.", "work_of_separation_J_per_m2": "The energy to part the interface into two relaxed slabs, with the film still strained.", "shortest_distance_across_A": "The shortest distance between an atom of the substrate and one of the film.", "interface_dipole_eV": "How far joining raises the film's levels against the substrate's, from where a common vacuum level puts them."}, "search": ["the learned potential PET-MAD, with D3's dispersion, relaxed 32 placings, and has a work of separation of 1.92 J/m² for this one", "AlAs ends, before relaxing and in one cell of its face, in AlAs, AlAs at 2.0 Å", "Co₃O₄ ends, before relaxing and in one cell of its face, in CoO₂, Co₄O₄ at 1.6 Å, Co₂O₄ at 3.0 Å (the cut goes through a plane of Co₂O₄, and leaves it partly filled, with CoO₂)", "the potential has no spin, and was given Ni in place of Co", "in the search, magnetic Co₃O₄ kept its bulk's structure throughout"], "other_endings": [], "bonding": "shortest distance across 1.78 Å (O–Al, the film's atom first); contacts within 1.17 times their covalent radii and 0.7 Å of both atoms' shortest: O–Al 4.4 per nm² at 1.78–1.80 Å, Co–As 4.4 per nm² at 2.56–2.63 Å", "magnetism": ["bulk Co₃O₄ is antiferromagnetic, with 2.5 µB on Co, which came lowest from 2 collinear starts in VASP's r²SCAN before it was relaxed, by 16 meV for each magnetic atom; longer and non-collinear orders weren't tried, and the real crystal's may differ", "in our DFT code's spheres, which differ from VASP's, its magnetic atoms nearest the interface have 2.3 to 2.4 µB on Co, against 2.2 to 2.3 µB on Co at the bare face; inside the slab they have 2.3 µB on Co", "Co₃O₄'s cells are counted as magnetic ones, and its slab's moments needn't cancel", "with spins started as in the bulk, the joined cell has 6.0 µB, and its parts 0.0"], "moments_of_the_structures_atoms_bohr_magnetons": [0.0, 0.0, -0.0, 0.0, 0.0, 0.0, -0.0, 0.0, 0.0, -0.0, -0.0, 0.0, 0.0, -0.0, -0.0, 0.0, -0.0, -0.02, 0.0, 0.0, 0.0, 0.0, 0.0, 0.0, 0.0, 0.0, 0.0, 0.0, 0.0, 0.0, 0.0, 0.01, 0.01, 0.0, 0.0, 0.06, 0.51, 2.57, 0.15, 2.6, -2.31, -0.2, -0.2, 0.06, 0.22, 0.06, 0.22, -0.09, 0.08, 0.09, -0.0, 0.07, -0.05, 2.33, -2.32, 0.0, 0.0, -0.05, 0.05, -0.05, 0.05, -0.05, 0.05, 0.0, -0.0, 0.05, -0.05, 2.33, -2.32, 0.0, 0.0, -0.05, 0.05, -0.05, 0.05, -0.05, 0.05, 0.0, 0.0, 0.05, -0.05, 2.33, -2.32, 0.0, 0.0, -0.05, 0.05, -0.05, 0.05, -0.05, 0.05, -0.0, 0.0, 0.05, -0.05, 2.33, -2.32, 0.0, 0.0, -0.05, 0.05, -0.05, 0.05, -0.05, 0.05, -0.0, 0.0, 0.05, -0.05, 2.32, -2.32, 0.0, 0.0, -0.05, 0.05, -0.05, 0.05, -0.05, 0.05, 0.0, 0.0, 0.05, -0.05, 2.33, -2.31, 0.0, 0.0, -0.04, 0.05, -0.04, 0.05, -0.04, 0.06, -0.02, 0.12, 0.02, 0.02, 2.44, -2.34, 0.92, 0.07, -0.06, 0.19, -0.05, 0.24, -0.01, 0.0, 0.04], "structure": {"cell_A": [[0.0, 5.667, 0.0], [-8.015, 0.0, 0.0], [0.0, 0.0, 53.76]], "symbols": "Al As Al As Al As Al As Al As Al As Al As Al As Al As Al As Al As Al As Al As Al As Al As Al As Al As Al As O Co O Co Co Co Co O O O O O O Co Co O O Co Co Co Co O O O O O O Co Co O O Co Co Co Co O O O O O O Co Co O O Co Co Co Co O O O O O O Co Co O O Co Co Co Co O O O O O O Co Co O O Co Co Co Co O O O O O O Co Co O O Co Co Co Co O O O O O O Co Co O O Co Co Co Co O O O O O Co O", "substrate_atoms": 36, "positions_from_the_learned_potential_A": [[-4.01, 5.24, 7.32], [-2.01, 4.08, 6.64], [-2.0, 2.85, 8.76], [-4.01, 1.43, 8.87], [-4.01, 5.65, 10.87], [-2.0, 4.22, 10.83], [-2.0, 2.83, 12.86], [-4.01, 1.42, 12.86], [-4.01, 0.0, 14.86], [-2.0, 4.25, 14.86], [-2.0, 2.83, 16.86], [-4.01, 1.42, 16.86], [-4.01, 0.0, 18.88], [-2.01, 4.24, 18.88], [-2.0, 2.86, 20.92], [-4.0, 1.41, 20.88], [-4.21, 5.58, 22.82], [-2.02, 4.18, 23.04], [-0.0, 5.24, 7.32], [-6.01, 4.08, 6.64], [-6.01, 2.85, 8.76], [-0.0, 1.43, 8.87], [-8.01, 5.65, 10.87], [-6.01, 4.22, 10.83], [-6.01, 2.83, 12.86], [0.0, 1.42, 12.86], [0.0, 0.0, 14.86], [-6.01, 4.25, 14.86], [-6.01, 2.83, 16.86], [-8.01, 1.42, 16.86], [-0.0, 5.67, 18.86], [-6.01, 4.25, 18.85], [-6.01, 2.84, 20.87], [-0.01, 1.42, 20.83], [-7.93, 5.48, 22.7], [-6.03, 4.02, 22.96], [-4.23, 3.65, 47.12], [-6.13, 3.65, 46.98], [-0.01, 3.65, 46.83], [-3.12, 3.65, 45.56], [-5.13, 0.81, 45.56], [-0.12, 2.23, 45.56], [-0.12, 5.06, 45.56], [-6.23, 4.92, 45.56], [-2.02, 5.21, 45.56], [-6.23, 2.38, 45.56], [-2.02, 2.08, 45.56], [-0.01, 3.65, 44.28], [-0.22, 0.81, 44.28], [-2.12, 0.81, 44.14], [-6.13, 3.65, 44.14], [-4.23, 3.65, 43.99], [-4.02, 0.81, 43.99], [-7.13, 0.81, 42.72], [-1.12, 3.65, 42.72], [-4.12, 5.06, 42.72], [-4.12, 2.23, 42.72], [-2.22, 2.08, 42.72], [-6.03, 2.38, 42.72], [-2.22, 5.21, 42.72], [-6.03, 4.92, 42.72], [-4.02, 0.81, 41.44], [-4.23, 3.65, 41.44], [-6.13, 3.65, 41.3], [-2.12, 0.81, 41.3], [-0.22, 0.81, 41.15], [-0.01, 3.65, 41.15], [-3.12, 3.65, 39.88], [-5.13, 0.81, 39.88], [-0.12, 2.23, 39.88], [-0.12, 5.06, 39.88], [-6.23, 4.92, 39.88], [-2.02, 5.21, 39.88], [-6.23, 2.38, 39.88], [-2.02, 2.08, 39.88], [-0.01, 3.65, 38.6], [-0.22, 0.81, 38.6], [-2.12, 0.81, 38.46], [-6.13, 3.65, 38.46], [-4.23, 3.65, 38.31], [-4.02, 0.81, 38.31], [-7.13, 0.81, 37.04], [-1.12, 3.65, 37.04], [-4.12, 5.06, 37.04], [-4.12, 2.23, 37.04], [-2.22, 2.08, 37.04], [-6.03, 2.38, 37.04], [-2.22, 5.21, 37.04], [-6.03, 4.92, 37.04], [-4.02, 0.81, 35.76], [-4.23, 3.65, 35.76], [-6.13, 3.65, 35.62], [-2.12, 0.81, 35.62], [-0.22, 0.81, 35.47], [-0.01, 3.65, 35.47], [-3.12, 3.65, 34.2], [-5.13, 0.81, 34.2], [-0.12, 2.23, 34.2], [-0.12, 5.06, 34.2], [-6.23, 4.92, 34.2], [-2.02, 5.21, 34.2], [-6.23, 2.38, 34.2], [-2.02, 2.08, 34.2], [-0.01, 3.65, 32.92], [-0.22, 0.81, 32.92], [-2.12, 0.81, 32.78], [-6.13, 3.65, 32.78], [-4.23, 3.65, 32.63], [-4.02, 0.81, 32.63], [-7.13, 0.81, 31.36], [-1.12, 3.65, 31.36], [-4.12, 5.06, 31.36], [-4.12, 2.23, 31.36], [-2.22, 2.08, 31.36], [-6.03, 2.38, 31.36], [-2.22, 5.21, 31.36], [-6.03, 4.92, 31.36], [-4.02, 0.81, 30.08], [-4.23, 3.65, 30.08], [-6.13, 3.65, 29.93], [-2.12, 0.81, 29.93], [-0.22, 0.81, 29.79], [-0.01, 3.65, 29.79], [-3.12, 3.65, 28.51], [-5.13, 0.81, 28.51], [-0.12, 2.23, 28.51], [-0.12, 5.06, 28.51], [-6.23, 4.92, 28.51], [-2.02, 5.21, 28.51], [-6.23, 2.38, 28.51], [-2.02, 2.08, 28.51], [-0.01, 3.65, 27.24], [-0.22, 0.81, 27.24], [-2.12, 0.81, 27.09], [-6.13, 3.65, 27.09], [-4.23, 3.65, 26.95], [-4.02, 0.81, 26.95], [-7.13, 0.81, 25.67], [-1.12, 3.65, 25.67], [-4.12, 5.06, 25.67], [-4.12, 2.23, 25.67], [-2.22, 2.08, 25.67], [-6.03, 2.38, 25.67], [-2.22, 5.21, 25.67], [-6.03, 4.92, 25.67], [-4.02, 0.81, 24.4], [-2.12, 0.81, 24.25], [-0.22, 0.81, 24.11]], "relaxed_positions_A": [[-4.01, 5.24, 7.32], [-2.01, 4.08, 6.64], [-2.0, 2.85, 8.76], [-4.01, 1.43, 8.87], [-4.01, 5.65, 10.87], [-2.0, 4.22, 10.83], [-2.0, 2.83, 12.86], [-4.01, 1.42, 12.86], [-4.01, 0.0, 14.86], [-2.0, 4.25, 14.86], [-2.0, 2.83, 16.86], [-4.01, 1.42, 16.86], [-3.98, 0.0, 18.87], [-1.98, 4.24, 18.88], [-1.95, 2.84, 20.89], [-3.95, 1.41, 20.88], [-4.16, 5.55, 22.78], [-1.94, 4.16, 23.03], [-0.0, 5.24, 7.32], [-6.01, 4.08, 6.64], [-6.01, 2.85, 8.76], [-0.0, 1.43, 8.87], [-8.01, 5.65, 10.87], [-6.01, 4.22, 10.83], [-6.01, 2.83, 12.86], [0.0, 1.42, 12.86], [0.0, 0.0, 14.86], [-6.01, 4.25, 14.86], [-6.01, 2.83, 16.86], [-8.01, 1.42, 16.86], [0.02, 5.67, 18.86], [-5.99, 4.25, 18.87], [-5.97, 2.84, 20.89], [0.05, 1.41, 20.86], [-7.88, 5.51, 22.76], [-5.97, 4.01, 23.01], [-4.28, 3.66, 47.1], [-6.18, 3.66, 46.95], [-0.06, 3.66, 46.81], [-3.17, 3.66, 45.53], [-5.17, 0.82, 45.53], [-0.17, 2.24, 45.53], [-0.17, 5.07, 45.53], [-6.28, 4.93, 45.53], [-2.07, 5.22, 45.53], [-6.28, 2.38, 45.53], [-2.07, 2.09, 45.53], [-0.06, 3.66, 44.26], [-0.27, 0.82, 44.26], [-2.17, 0.82, 44.11], [-6.18, 3.66, 44.11], [-4.28, 3.66, 43.97], [-4.07, 0.82, 43.97], [-7.18, 0.82, 42.69], [-1.17, 3.66, 42.69], [-4.17, 5.07, 42.69], [-4.17, 2.24, 42.69], [-2.27, 2.09, 42.69], [-6.07, 2.38, 42.69], [-2.27, 5.22, 42.69], [-6.07, 4.93, 42.69], [-4.07, 0.82, 41.42], [-4.28, 3.66, 41.42], [-6.18, 3.66, 41.27], [-2.17, 0.82, 41.27], [-0.27, 0.82, 41.13], [-0.06, 3.66, 41.13], [-3.17, 3.66, 39.85], [-5.17, 0.82, 39.85], [-0.17, 2.24, 39.85], [-0.17, 5.07, 39.85], [-6.28, 4.93, 39.85], [-2.07, 5.22, 39.85], [-6.28, 2.38, 39.85], [-2.07, 2.09, 39.85], [-0.06, 3.66, 38.58], [-0.27, 0.82, 38.58], [-2.17, 0.82, 38.43], [-6.18, 3.66, 38.43], [-4.28, 3.66, 38.29], [-4.07, 0.82, 38.29], [-7.18, 0.82, 37.01], [-1.17, 3.66, 37.01], [-4.17, 5.07, 37.01], [-4.17, 2.24, 37.01], [-2.27, 2.09, 37.01], [-6.07, 2.38, 37.01], [-2.27, 5.22, 37.01], [-6.07, 4.93, 37.01], [-4.07, 0.82, 35.74], [-4.28, 3.66, 35.74], [-6.18, 3.66, 35.59], [-2.17, 0.82, 35.59], [-0.27, 0.82, 35.45], [-0.06, 3.66, 35.45], [-3.17, 3.66, 34.17], [-5.17, 0.82, 34.17], [-0.17, 2.24, 34.17], [-0.17, 5.07, 34.17], [-6.28, 4.93, 34.17], [-2.07, 5.22, 34.17], [-6.28, 2.38, 34.17], [-2.07, 2.09, 34.17], [-0.06, 3.66, 32.9], [-0.27, 0.82, 32.9], [-2.17, 0.82, 32.75], [-6.18, 3.66, 32.75], [-4.28, 3.66, 32.61], [-4.07, 0.82, 32.61], [-7.18, 0.82, 31.33], [-1.17, 3.66, 31.33], [-4.17, 5.07, 31.33], [-4.17, 2.24, 31.33], [-2.27, 2.09, 31.33], [-6.07, 2.38, 31.33], [-2.27, 5.22, 31.33], [-6.07, 4.93, 31.33], [-4.07, 0.82, 30.06], [-4.28, 3.66, 30.06], [-6.18, 3.66, 29.91], [-2.17, 0.82, 29.91], [-0.27, 0.82, 29.77], [-0.06, 3.66, 29.77], [-3.17, 3.65, 28.49], [-5.21, 0.82, 28.5], [-0.16, 2.24, 28.49], [-0.17, 5.07, 28.48], [-6.29, 4.91, 28.5], [-2.06, 5.22, 28.51], [-6.29, 2.39, 28.5], [-2.05, 2.1, 28.51], [-0.08, 3.65, 27.16], [-0.26, 0.81, 27.23], [-2.16, 0.83, 27.11], [-6.19, 3.64, 27.05], [-4.28, 3.61, 26.91], [-4.03, 0.89, 27.03], [-7.1, 0.83, 25.68], [-1.22, 3.62, 25.51], [-4.21, 5.05, 25.71], [-4.2, 2.2, 25.68], [-2.27, 2.05, 25.66], [-6.04, 2.31, 25.79], [-2.31, 5.18, 25.78], [-6.03, 5.01, 25.83], [-4.03, 0.79, 24.33], [-2.09, 0.69, 24.34], [-0.25, 0.82, 24.19]], "largest_force_eV_per_A": 0.054}, "notes_on_the_results": {"warnings": ["Alone, the slab of Co₃O₄ has states deep in its gap, as a face that isn't fully reconstructed does. Its bare levels, the dipole and the work may therefore be far from a real surface's, and so may the line-up where the crystals hardly bond.", "Relaxation hadn't settled in the film alone (0.73 eV/Å)."]}, "run_times": ["structure search with the learned potential PET-MAD and D3 (148 atoms): 217 s on 16 vCPUs (Intel Xeon).", "r²SCAN+rVV10 potentials and edges of a bulk crystal in our DFT code, 2 runs (2 to 14 atoms): 4 to 15 s each on 16 vCPUs (AMD EPYC).", "HSE06 band edges of a bulk crystal in our DFT code, 2 runs (2 to 14 atoms): 6 to 31 s each on 16 vCPUs (AMD EPYC).", "r²SCAN+rVV10 relaxation of a slab in our DFT code, 6 runs (36 to 148 atoms): 19 to 4,177 s each on 16 vCPUs (AMD EPYC, Intel Xeon).", "r²SCAN+rVV10 single point of a slab in our DFT code (148 atoms): 976 s on 60 vCPUs (Intel Xeon).", "r²SCAN+rVV10 single point of a slab in our DFT code, 2 runs (36 to 112 atoms): 31 to 579 s each on 16 vCPUs (AMD EPYC)."]}